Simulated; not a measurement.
{"reaction": "Ir(acac)(CO)2 + Al(CH3)2Cl → IrCl(CO)2 + Al(acac)(CH3)2", "what": "Exchange of ligands in the gas: acac on Ir changes places with Cl on the Al of Al(CH3)2Cl.", "abbreviations": {"acac": "acetylacetonate, C5H7O2"}, "about": "One reaction of two uncharged molecules in the gas. The first is a precursor for atomic layer or chemical vapour deposition, a fragment of one or the product of its earlier exchanges, and the other a co-reactant, etchant, by-product or radical that it may meet. Such reactions run where doses overlap, and are only analogues of those on a surface. The reaction was listed by rule, so the same pair may react faster in another way, and its molecules may never have been made. Each is taken as a monomer, though some, such as BH3 and many of Al's, dimerise. Formulas show which atoms are joined, and no multiple bonds.", "method": {"program": "PySCF 2.15.1, in Gaussian basis sets with density fitting. Elements beyond Kr have scalar-relativistic core potentials, and lighter ones no relativity.", "search": "The learned potential OrbMol-v2 searched each molecule's shapes, conformers and spins. It sought the path from random guesses with the bonds half made, and by drawing the free molecules together, and followed each saddle down on both sides. Isomers of one complex are taken to interconvert freely.", "structures": "The lowest few forms of each molecule and the lowest path's saddles were relaxed in ωB97X-D3(BJ), in def2-TZVP with def2-SVP on C and H. So were that path's intermediates, and the reactants' complex and the deepest one where the potential binds them by over 34 kJ/mol, in one whole spin. That functional also gave the harmonic vibrations (by finite differences), the dipoles, the Mayer bond orders and the Hirshfeld charges, whose free atoms are spherical, spin-restricted Hartree–Fock ones.", "energies": "Single points on those structures in def2-TZVPD, with no counterpoise correction. ωB97M-V is the main method, and each molecule has the spin that is lowest in it. Open shells are unrestricted, and so is a singlet saddle, pair's complex or molecule with a partly filled d shell, where ωB97X-D3(BJ) finds that lower. Those states were tested for stability only in that functional, from which the others start. The d⁰ molecules of Cr, Ru and Os were tested too, unless a doubt says otherwise, but are taken as open shells only where all four functionals prefer that by 8 kJ/mol or more, since exact exchange favours it. Other singlet molecules are restricted and untested. r²SCAN has no exact exchange, and usually puts barriers too low. Spin–orbit coupling is left out, but for the levels of free O, OH and halogen atoms, which are from separate first-order PBE0 runs in our DFT code.", "thermal_terms": "Ideal gases at 1 bar, of rigid rotors with unscaled harmonic vibrations, each in one conformer. The entropy of modes under about 100 cm⁻¹ is damped by Grimme's formula. All the methods share these terms.", "rates": "Transition-state theory from the free reactants over each saddle, with Eckart's tunnelling. That is in series with their meeting, as hard spheres 5 Å across, and with the products' parting, by detailed balance with such a meeting (or for a single product, with its falling apart at kT/h). They're forward rates, in the limit of high pressure, with any complex in a steady state. An error of 10 kJ/mol changes one eightfold at 300 °C. The shared entropies' error can be tenfold too, and isn't in the spread."}, "known_errors": ["Against measurements on small molecules, ωB97M-V missed three of our five marks. Its reaction enthalpies are off by 7 kJ/mol on average (8%) in 27 cases with no transition metal, which passed, and by 20 (24%) in 14 with one, which missed. Its 16 rates of abstraction are off threefold on average, which passed. Its 12 other rates are off twentyfold, and their changes between like cases by 106%, which missed. The worst are its only two of transition metals: Ti(NMe2)4 with NH3 is ten million times too slow, for no known reason, and Fe(CO)4 with H2, which changes spin, 20,000 times too fast. Its 20 activation energies are off by 7 kJ/mol (42%), which missed. In that order CCSD(T), which lacks that Ti case, is off by 6%, 16%, elevenfold, eightfold and 21%. Four more cases have no calculated rate. Nearly all the rates are of silanes and germanes, and none is of Mo, W, Ru, Rh or Ir, nor of an exchange between centres, a silylation, an addition to an oxo or a transfer of O.", "In 47 random cases with a rate, most of them small, a separate search from other random starts gave one over ten times higher in 1 (2%), by 300,000 times, and over ten times lower in 2.", "DFT refines only the potential's lowest saddle for a stage, unless that fails. "], "molecules": {"Ir(acac)(CO)2": {"spin": "singlet", "reacting_bonds": ["Ir–O 2.04 Å, order 0.47; summed over that group's 2 donor atoms, 0.94"], "charges_e": ["Ir +0.09"], "dipole_D": 4.24, "symmetry_number": 2}, "Al(CH3)2Cl": {"spin": "singlet", "reacting_bonds": ["Al–Cl 2.11 Å, order 1.14"], "charges_e": ["Al +0.58"], "dipole_D": 2.18, "symmetry_number": 2}, "IrCl(CO)2": {"spin": "singlet", "reacting_bonds": ["Ir–Cl 2.23 Å, order 0.98"], "charges_e": ["Ir +0.11"], "dipole_D": 1.59, "symmetry_number": 2}, "Al(acac)(CH3)2": {"spin": "singlet", "reacting_bonds": ["Al–O 1.85 Å, order 0.67; summed over that group's 2 donor atoms, 1.34"], "charges_e": ["Al +0.50"], "dipole_D": 4.59, "symmetry_number": 2}}, "reaction_enthalpy_at_298_K_kJ_mol": {"ωB97M-V": -6.0, "PW6B95-D3(BJ)": -12.0, "PBE0-D3(BJ)": -9.5, "r²SCAN-D4": -11.1, "range": "6.0 kJ/mol, 62% of their mean size", "signs": "agree"}, "of_which_zero_point_kJ_mol": -1.3, "reaction_entropy_at_298_K_J_mol_K": 8.4, "ωB97M-V_reaction_free_energy_at_1_bar_kJ_mol": {"100 °C": -9.3, "200 °C": -10.4, "300 °C": -11.6, "400 °C": -12.9}, "paths": [{"whole_spin": "singlet", "tries": 256, "path": "The lowest that one search found. A lower one may exist.", "another_search": "Those tries were in two searches, and the other's path is 7.6 powers of ten slower at 300 °C in ωB97M-V.", "stages": [{"saddle_between": "the reactants' complex and an intermediate with both the old and the new bonds, by descents on the potential, whose saddle is like this one", "imaginary_mode_cm-1": "66i", "enthalpy_over_the_free_reactants_at_298_K_kJ_mol": {"ωB97M-V": -52.6, "PW6B95-D3(BJ)": -45.7, "PBE0-D3(BJ)": -44.6, "r²SCAN-D4": -45.6, "range": "8.0 kJ/mol, 17% of their mean size", "signs": "agree"}, "of_which_zero_point_kJ_mol": 2.7, "entropy_at_298_K_J_mol_K": -192.4, "parting": ["Ir–O 2.08 Å, order 0.37; summed over that group's 2 donor atoms, 0.49", "Al–Cl 2.23 Å, order 0.78"], "forming": ["Ir–Cl 2.64 Å, order 0.31", "Al–O 1.87 Å, order 0.56"], "charge_on_the_first_reactants_atoms_e": 0.19, "structure_Å": "Ir 0.00 0.00 0.00; C -0.31 -4.26 0.95; H -0.68 -4.46 -0.07; H 0.69 -4.71 1.07; H -0.97 -4.73 1.69; C -0.20 -2.78 1.18; O -0.37 -2.04 0.19; C 0.11 -2.34 2.52; H 0.40 -3.12 3.23; C -0.07 -1.07 3.00; C 0.16 -0.74 4.45; H 0.88 0.09 4.51; H -0.79 -0.40 4.89; H 0.54 -1.60 5.02; O -0.48 -0.06 2.26; C 1.25 -0.32 -1.29; O 2.02 -0.55 -2.11; C 0.35 1.80 -0.17; O 0.56 2.92 -0.27; Al -2.10 0.86 2.45; C -1.72 2.74 2.77; H -2.63 3.35 2.71; H -0.99 3.17 2.06; H -1.30 2.89 3.78; C -3.28 -0.19 3.60; H -4.34 0.00 3.33; H -3.18 0.05 4.67; H -3.13 -1.28 3.49; Cl -2.58 0.48 0.31"}, {"saddle_between": "an intermediate with both the old and the new bonds and the products' complex, by descents on the potential, whose saddle is like this one", "imaginary_mode_cm-1": "56i", "enthalpy_over_the_free_reactants_at_298_K_kJ_mol": {"ωB97M-V": -82.4, "PW6B95-D3(BJ)": -84.4, "PBE0-D3(BJ)": -77.5, "r²SCAN-D4": -77.4, "range": "7.0 kJ/mol, 9% of their mean size", "signs": "agree"}, "of_which_zero_point_kJ_mol": 4.0, "entropy_at_298_K_J_mol_K": -196.8, "parting": ["Ir–O 2.08 Å, order 0.34", "Al–Cl 2.42 Å, order 0.52"], "forming": ["Ir–Cl 2.36 Å, order 0.54", "Al–O 1.85 Å, order 0.66; summed over that group's 2 donor atoms, 0.77"], "charge_on_the_first_reactants_atoms_e": 0.14, "structure_Å": "Ir 0.00 0.00 0.00; C 0.89 -2.05 2.57; H -0.13 -2.44 2.44; H 0.81 -0.97 2.79; H 1.36 -2.57 3.42; C 1.67 -2.24 1.30; O 1.32 -1.58 0.26; C 2.74 -3.14 1.26; H 2.98 -3.70 2.16; C 3.54 -3.34 0.12; C 4.64 -4.37 0.14; H 4.43 -5.12 -0.64; H 4.73 -4.87 1.11; H 5.59 -3.88 -0.12; O 3.42 -2.70 -0.97; C -0.98 1.52 -0.36; O -1.57 2.47 -0.57; C -1.49 -0.80 0.74; O -2.42 -1.31 1.18; Al 2.51 -1.36 -1.87; C 4.00 -0.66 -2.93; H 4.80 -0.24 -2.31; H 3.67 0.15 -3.61; H 4.45 -1.45 -3.55; C 0.89 -2.02 -2.73; H 0.20 -2.56 -2.05; H 1.15 -2.71 -3.55; H 0.31 -1.19 -3.18; Cl 1.97 0.84 -0.99"}], "lowest_complexes_found": [{"what": "an intermediate with both the old and the new bonds", "enthalpy_over_the_free_reactants_at_298_K_kJ_mol": {"ωB97M-V": -82.9, "PW6B95-D3(BJ)": -84.1, "PBE0-D3(BJ)": -78.5, "r²SCAN-D4": -78.9, "range": "5.6 kJ/mol, 7% of their mean size", "signs": "agree"}, "entropy_at_298_K_J_mol_K": -182.7, "parting": ["Ir–O 2.05 Å, order 0.36", "Al–Cl 2.35 Å, order 0.57"], "forming": ["Ir–Cl 2.38 Å, order 0.50", "Al–O 1.83 Å, order 0.70; summed over that group's 2 donor atoms, 0.74"], "charge_on_the_first_reactants_atoms_e": 0.12}, {"what": "the reactants' complex", "enthalpy_over_the_free_reactants_at_298_K_kJ_mol": {"ωB97M-V": -70.8, "PW6B95-D3(BJ)": -65.7, "PBE0-D3(BJ)": -58.2, "r²SCAN-D4": -58.6, "range": "12.6 kJ/mol, 20% of their mean size", "signs": "agree"}, "entropy_at_298_K_J_mol_K": -193.2, "parting": ["Ir–O 2.07 Å, order 0.41; summed over that group's 2 donor atoms, 0.72", "Al–Cl 2.17 Å, order 0.98"], "forming": ["Ir–Cl 3.54 Å, order 0.05", "Al–O 1.97 Å, order 0.45"], "charge_on_the_first_reactants_atoms_e": 0.33}]}], "rates": {"°C": [100, 200, 300, 400], "log10_rate_constant_cm3_per_molecule_and_s": {"ωB97M-V": [-9.7, -10.6, -11.4, -12.0], "PW6B95-D3(BJ)": [-10.2, -11.3, -12.0, -12.5], "PBE0-D3(BJ)": [-10.3, -11.4, -12.1, -12.6], "r²SCAN-D4": [-10.2, -11.3, -12.0, -12.5], "range": [0.6, 0.8, 0.7, 0.6]}, "ωB97M-V_log10_chance_per_collision": [-0.1, -1.0, -1.9, -2.5], "ωB97M-V_limited_at_300_°C_by": "a saddle", "ωB97M-V_tunnelling_factor_at_the_highest_saddle": [1.0, 1.0, 1.0, 1.0]}, "doubts": ["Some of these results are doubtful; see the notes after them."], "notes_on_the_results": {"doubts": ["Its highest saddle lies below the free reactants in electronic energy, where transition-state theory overstates the rate. No barrier was sought on the way into the complex before it."]}, "run_times": ["search over shapes, conformers and spins, with the learned potential OrbMol-v2, 4 runs (6 to 23 atoms): 24 to 107 s each on 4 vCPUs (AMD EPYC).", "ωB97X-D3(BJ) relaxations and vibrations, and single points in four functionals, in PySCF, 2 runs (6 to 19 atoms): 1,615 to 1,696 s each on 16 vCPUs (AMD EPYC).", "ωB97X-D3(BJ) relaxations and vibrations, and single points in four functionals, in PySCF (10 atoms): 141 s on 4 vCPUs (AMD EPYC).", "ωB97X-D3(BJ) relaxations and vibrations, and single points in four functionals, in PySCF (23 atoms): 1,598 s on 8 vCPUs (AMD EPYC).", "search for a reaction's path, with the learned potential OrbMol-v2, 3 runs (29 atoms): 1,426 to 2,499 s each on 16 vCPUs (AMD EPYC).", "ωB97X-D3(BJ) saddle search and vibrations, and single points in four functionals, in PySCF, 4 runs (29 atoms): 2,890 to 3,786 s each on 32 vCPUs (AMD EPYC, Intel Xeon).", "ωB97X-D3(BJ) relaxation of a complex, in PySCF, 2 runs (29 atoms): 2,816 to 3,972 s each on 32 vCPUs (AMD EPYC).", "ωB97X-D3(BJ) relaxation of a complex, its vibrations, and single points in four functionals, in PySCF, 4 runs (29 atoms): 3,351 to 4,471 s each on 32 vCPUs (AMD EPYC, Intel Xeon)."]}